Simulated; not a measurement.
{"property": "segregation of a dopant, solute or vacancy to a planar fault", "host": "ZnO", "host_structure": "wurtzite", "fault": "prismatic stacking fault on (1 1 -2 0), with a shift of 1/2[1 -1 0 1]", "guest": "Mn on a site of Zn, neutral", "series": ["Guests on sites of Zn at the prismatic stacking fault on (1 1 -2 0), with a shift of 1/2[1 -1 0 1] in wurtzite ZnO"], "definition": "A segregation energy is that of the cell with the guest at a site, less that with it at the reference, 12.2 Å from the fault's middle. A negative one means that the fault binds the guest. The record is for this charge alone, which needn't be the stable one.", "method": "r²SCAN, with plane waves and PAW, in a fixed periodic cell of 240 sites, in which the faults lie 24 Å apart and the guest 10.4 Å from its images. The learned potential PET-MAD, which knows no charge, relaxed 24 starts, with the guest or its neighbours pushed off each site. r²SCAN relaxed every atom, from each ideal site, shaken and without symmetry. The plane waves faded out smoothly about a cutoff of 540 eV, with Gaussian smearing of 0.01 eV, and energies are taken to zero width. The k-mesh was 2×2×1, shifted off Γ. The DFT code's search for lower electronic states ran on each final structure, and included magnetic ones. HSE06 and PBEsol repeated the main sites as single points on r²SCAN's structures, at 510 and 510 eV. The structures were scaled by 0.999 for PBEsol, which brings the pure host to that functional's own volume. There is no spin–orbit coupling, and no vibration or temperature. Neighbours are listed out to 2.40 Å, or to 1.22 times the nearest one's distance if that is more.", "known_errors": "No segregation energy has been checked against a measurement. Wider or longer cells moved ten guests' energies by 0.003 eV (3%) on average, and at most by 0.019. A search with about three times the starts, and harder shakes, changed one of 32 cases drawn at random by over 0.01 eV: an interstitial H, by 0.08. None of those guests had a lone pair.", "segregation_energy_on_the_site_nearest_the_fault's_middle_eV": {"r2SCAN": -0.072, "HSE06": -0.052, "PBEsol": -0.078}, "agreement": "The methods agree on the sign. They span 0.026, or 39% of their mean size.", "sites": [{"height_ang": 0.93, "segregation_energy_eV": {"r2SCAN": -0.072, "HSE06": -0.052, "PBEsol": -0.078}, "r2SCAN": {"without_the_guest": {"neighbours_ang": "1 O at 1.932, 1 O at 1.970, 1 O at 1.975, 1 O at 2.062", "bader_charge_e": 1.28}, "neighbours_ang": "1 O at 1.989, 1 O at 2.014, 1 O at 2.048, 1 O at 2.134", "move_off_the_site_ang": 0.1, "bader_charge_e": 1.43, "moment_muB": 4.47, "gap_on_a_mesh_that_misses_the_band_edges_eV": 0.88}}, {"height_ang": 2.52, "segregation_energy_eV": {"r2SCAN": 0.02, "HSE06": 0.024, "PBEsol": 0.013}, "r2SCAN": {"without_the_guest": {"neighbours_ang": "1 O at 1.936, 1 O at 1.971, 2 O at 1.976", "bader_charge_e": 1.3}, "neighbours_ang": "1 O at 1.994, 3 O at 2.036", "move_off_the_site_ang": 0.01, "bader_charge_e": 1.44, "moment_muB": 4.46, "gap_on_a_mesh_that_misses_the_band_edges_eV": 1.02}}, {"height_ang": 4.15, "segregation_energy_eV": {"r2SCAN": -0.002}, "r2SCAN": {"without_the_guest": {"neighbours_ang": "2 O at 1.970, 2 O at 1.975", "bader_charge_e": 1.29}, "neighbours_ang": "2 O at 2.032, 2 O at 2.037", "move_off_the_site_ang": 0.0, "bader_charge_e": 1.43, "moment_muB": 4.47, "gap_on_a_mesh_that_misses_the_band_edges_eV": 1.18}}, {"height_ang": -5.77, "segregation_energy_eV": {"r2SCAN": 0.001}, "r2SCAN": {"without_the_guest": {"neighbours_ang": "3 O at 1.970, 1 O at 1.979", "bader_charge_e": 1.29}, "neighbours_ang": "3 O at 2.032, 1 O at 2.040", "move_off_the_site_ang": 0.0, "bader_charge_e": 1.43, "moment_muB": 4.47, "gap_on_a_mesh_that_misses_the_band_edges_eV": 1.18}}, {"height_ang": 10.62, "segregation_energy_eV": {"r2SCAN": 0.0}, "r2SCAN": {"without_the_guest": {"neighbours_ang": "3 O at 1.971, 1 O at 1.979", "bader_charge_e": 1.29}, "neighbours_ang": "3 O at 2.032, 1 O at 2.041", "move_off_the_site_ang": 0.0, "bader_charge_e": 1.43, "moment_muB": 4.47, "gap_on_a_mesh_that_misses_the_band_edges_eV": 1.19}}, {"height_ang": 12.24, "role": "the reference", "stands_at_eV": 0.0, "r2SCAN": {"without_the_guest": {"neighbours_ang": "3 O at 1.971, 1 O at 1.979", "bader_charge_e": 1.29}, "neighbours_ang": "3 O at 2.032, 1 O at 2.040", "move_off_the_site_ang": 0.0, "bader_charge_e": 1.43, "moment_muB": 4.47, "gap_on_a_mesh_that_misses_the_band_edges_eV": 1.19}}], "relaxation_volume_at_the_reference_from_the_cell's_pressure_r2SCAN_ang3": 2.7, "clean_fault_r2SCAN": {"energy_mJ_per_m2": 522, "expansion_along_the_normal_ang": 0.215, "volume_for_each_site_ang3": 11.92}, "perfect_crystal_r2SCAN": {"space_group": "P6_3mc (186)", "unstrained_cell_to_which_the_indices_refer": {"a_ang": 3.236, "b_ang": 3.236, "c_ang": 5.212, "alpha": 90.0, "beta": 90.0, "gamma": 120.0}, "bulk_modulus_at_fixed_shape_and_sites_GPa": 150, "unstrained_gap_eV": 1.26}, "structures_r2SCAN": {"about": "The atoms are those nearest the guest, in Å from it, with z along the fault's normal.", "cell_ang": [[10.423, 0.0, 0.0], [0.0, 11.208, 0.0], [-2.606, 0.0, 24.482]], "at_a_height_of_0.93_ang": ["Mn 0.000 0.000 0.000", "O 0.580 0.846 1.704", "O 0.601 -0.091 -1.920", "O -2.047 -0.047 0.013", "O 0.589 -2.051 0.003", "Zn -0.059 -2.035 -1.862", "Zn 2.553 0.834 1.628", "Zn -0.070 2.700 1.636", "O 3.174 -0.051 0.014", "Zn 2.572 -0.099 -1.876", "Zn -2.685 0.831 1.615", "Zn -2.670 -0.083 -1.860", "Zn 2.558 -2.025 0.019", "Zn -0.084 -0.124 3.274", "Zn -0.068 -2.919 1.604", "Zn -2.662 -2.007 0.027", "O -2.029 -2.043 -1.846", "Zn -0.071 0.825 -3.479", "O 0.583 3.554 0.022"], "at_the_reference": ["Mn 0.000 0.000 0.000", "O 0.645 0.961 1.670", "O 0.645 0.961 -1.670", "O 0.645 -1.928 0.000", "O -2.040 0.000 0.000", "O 3.220 0.000 0.000", "Zn 2.619 0.940 1.630", "Zn 2.619 0.940 -1.630", "Zn 2.619 -1.882 0.000", "Zn -2.627 0.938 1.627", "Zn -2.627 0.938 -1.627", "Zn -2.627 -1.878 0.000", "Zn -0.003 2.815 -1.630", "Zn -0.003 -2.819 -1.626", "Zn -0.003 -2.819 1.626", "Zn -0.003 2.815 1.631", "Zn -0.003 0.001 -3.256", "Zn -0.003 0.001 3.256"]}, "run_times": ["r²SCAN relaxation of the perfect crystal, in the DFT code (4 atoms): 13 s on 8 vCPUs (AMD EPYC).", "a search of a boundary's structures on the learned potential PET-MAD (60 atoms): 88 s on 16 vCPUs (AMD EPYC).", "r²SCAN relaxation of a fault, with single points of it and of the perfect crystal, in the DFT code (60 atoms): 965 s on 16 vCPUs (Intel Xeon).", "a search of a guest's sites and forms on the learned potential PET-MAD (240 atoms): 163 s on 16 vCPUs (AMD EPYC).", "r²SCAN runs of the wide cell without a guest, in the DFT code, 2 runs (240 atoms): 32 to 194 s each on 16 vCPUs (AMD EPYC, Intel Xeon).", "r²SCAN relaxation and single point of a guest at one site, in the DFT code, 6 runs (240 atoms): 1,217 to 4,434 s each on 16 vCPUs (AMD EPYC, Intel Xeon).", "HSE06 single points on r²SCAN's structures, in the DFT code (240 atoms): 164 s on one H100.", "PBEsol search for the perfect crystal's volume, in the DFT code (4 atoms): 4 s on 8 vCPUs (AMD EPYC).", "PBEsol single points on r²SCAN's structures, in the DFT code, 3 runs (240 atoms): 694 to 996 s each on 16 vCPUs (AMD EPYC, AMD EPYC 9755)."]}